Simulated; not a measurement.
{"series": "The wires of NbSi2 (C40) along [2-1-10]", "what_changes": "the diameter, and with it the cross-section's shape and any surplus element", "about": "These values are gathered from the members' own records, and the series may have further members that aren't given here. A pair of members is compared in the methods that have both. The methods disagree on it if two put it in opposite orders, each by more than any stated margin, and it's otherwise too close to tell if one is within that margin. Signs are counted likewise. A percentage is null where the mean size is within the margin. Agreement between methods doesn't show that they're right.", "quantities": [{"quantity": "the ballistic conductance per area along [2-1-10], in 1/(fΩ m²)", "methods_and_checks": ["Plane-wave DFT in VASP, for perfect, free-standing cuts through the crystal, relaxed in r²SCAN in their shortest repeat, and scaled to each other method's lattice. PBEsol+SOC has spin–orbit coupling. Sizes are nominal. The ballistic conductance counts the open channels at 300 K, and isn't a resistivity. It hasn't been checked against measurements."], "members": [{"member": "0.48 nm, of Nb2Si4", "note": "An atom moved by 0.7 Å from the ideal cut, so this has partly rebuilt itself, and may no longer have the named faces or the crystal's packing. In r²SCAN, PBEsol, RPBE and PBEsol+SOC it has a gap, so only thermal carriers conduct, and their number is very unsure, as these functionals usually underestimate gaps. The work function is then counted from within that gap.", "r²SCAN": 0.0163, "PBEsol": 0.0915, "RPBE": 0.0705, "PBEsol+SOC": 0.0906}, {"member": "0.59 nm, of Nb3Si6", "note": "An atom moved by 1.1 Å from the ideal cut, so this has partly rebuilt itself, and may no longer have the named faces or the crystal's packing. It has moments in r²SCAN, unlike the bulk in these runs. r²SCAN tends to overestimate a metal's moments, so they may be too large or spurious. The methods differ by over half on the largest moment, which is part of their spread. In r²SCAN two starts ended in different states of the spins, and this is the lowest that we found.", "r²SCAN": 0.59, "PBEsol": 0.844, "RPBE": 0.774, "PBEsol+SOC": 0.835}, {"member": "0.84 nm, of Nb6Si12", "note": "An atom moved by 1.1 Å from the ideal cut, so this has partly rebuilt itself, and may no longer have the named faces or the crystal's packing.", "r²SCAN": 0.508, "PBEsol": 0.488, "RPBE": 0.501, "PBEsol+SOC": 0.481}, {"member": "1.08 nm, of Nb10Si20", "note": "An atom moved by 0.7 Å from the ideal cut, so this has partly rebuilt itself, and may no longer have the named faces or the crystal's packing. It has moments in r²SCAN, unlike the bulk in these runs. r²SCAN tends to overestimate a metal's moments, so they may be too large or spurious. The methods differ by over half on the largest moment, which is part of their spread. Its moments gain only 12 meV, on few k-points, and weren't checked on denser ones, which removed some such gains in other wires. In r²SCAN, PBEsol, RPBE and PBEsol+SOC the conductance changes by over half within 0.1 eV of the chemical potential, so a small error in the levels would move it much.", "r²SCAN": 0.17, "PBEsol": 0.171, "RPBE": 0.149, "PBEsol+SOC": 0.171}, {"member": "1.18 nm, of Nb12Si24", "note": "An atom moved by 0.7 Å from the ideal cut, so this has partly rebuilt itself, and may no longer have the named faces or the crystal's packing. It has moments in r²SCAN, unlike the bulk in these runs. r²SCAN tends to overestimate a metal's moments, so they may be too large or spurious. The methods differ by over half on the largest moment, which is part of their spread. Its moments gain only 24 meV, on few k-points, and weren't checked on denser ones, which removed some such gains in other wires. PBEsol's state has some spin, which PBEsol+SOC leaves out, so their difference needn't have the size, or even the sign, of spin–orbit coupling's own effect.", "r²SCAN": 0.16, "PBEsol": 0.147, "RPBE": 0.154, "PBEsol+SOC": 0.143}], "agreement": {"margin": 0.01, "all methods": {"on_each_member's_sign": {"agree": 5, "disagree": 0}, "on_each_pair's_order": {"agree": 9, "disagree": 0, "too_close_to_tell": 1}}, "PBEsol against r²SCAN": {"on_each_member's_sign": {"agree": 5, "disagree": 0}, "on_each_pair's_order": {"agree": 9, "disagree": 0, "too_close_to_tell": 1}, "mean_difference": 0.0594, "mean_absolute_difference_as_percent_of_the_mean_size": 25.1, "mean_absolute_difference_in_changes_between_members_as_percent_of_their_mean_size": 42.5}, "RPBE against r²SCAN": {"on_each_member's_sign": {"agree": 5, "disagree": 0}, "on_each_pair's_order": {"agree": 9, "disagree": 0, "too_close_to_tell": 1}, "mean_difference": 0.0408, "mean_absolute_difference_as_percent_of_the_mean_size": 18.8, "mean_absolute_difference_in_changes_between_members_as_percent_of_their_mean_size": 31.5}, "PBEsol+SOC against r²SCAN": {"on_each_member's_sign": {"agree": 5, "disagree": 0}, "on_each_pair's_order": {"agree": 9, "disagree": 0, "too_close_to_tell": 1}, "mean_difference": 0.0553, "mean_absolute_difference_as_percent_of_the_mean_size": 25.2, "mean_absolute_difference_in_changes_between_members_as_percent_of_their_mean_size": 42.5}}}, {"quantity": "the excess energy over the bulk and any surplus element, for the nominal surface, in J/m²", "methods_and_checks": ["Plane-wave DFT in VASP, for perfect, free-standing cuts through the crystal, relaxed in r²SCAN in their shortest repeat, and scaled to each other method's lattice. PBEsol+SOC has spin–orbit coupling. Sizes are nominal. The ballistic conductance counts the open channels at 300 K, and isn't a resistivity. It hasn't been checked against measurements."], "members": [{"member": "0.48 nm, of Nb2Si4", "note": "An atom moved by 0.7 Å from the ideal cut, so this has partly rebuilt itself, and may no longer have the named faces or the crystal's packing. In r²SCAN, PBEsol, RPBE and PBEsol+SOC it has a gap, so only thermal carriers conduct, and their number is very unsure, as these functionals usually underestimate gaps. The work function is then counted from within that gap.", "r²SCAN": 1.86, "PBEsol": 2.11, "RPBE": 1.62}, {"member": "0.59 nm, of Nb3Si6", "note": "An atom moved by 1.1 Å from the ideal cut, so this has partly rebuilt itself, and may no longer have the named faces or the crystal's packing. It has moments in r²SCAN, unlike the bulk in these runs. r²SCAN tends to overestimate a metal's moments, so they may be too large or spurious. The methods differ by over half on the largest moment, which is part of their spread. In r²SCAN two starts ended in different states of the spins, and this is the lowest that we found.", "r²SCAN": 2.08, "PBEsol": 2.31, "RPBE": 1.82}, {"member": "0.84 nm, of Nb6Si12", "note": "An atom moved by 1.1 Å from the ideal cut, so this has partly rebuilt itself, and may no longer have the named faces or the crystal's packing.", "r²SCAN": 1.99, "PBEsol": 2.24, "RPBE": 1.76}, {"member": "1.08 nm, of Nb10Si20", "note": "An atom moved by 0.7 Å from the ideal cut, so this has partly rebuilt itself, and may no longer have the named faces or the crystal's packing. It has moments in r²SCAN, unlike the bulk in these runs. r²SCAN tends to overestimate a metal's moments, so they may be too large or spurious. The methods differ by over half on the largest moment, which is part of their spread. Its moments gain only 12 meV, on few k-points, and weren't checked on denser ones, which removed some such gains in other wires. In r²SCAN, PBEsol, RPBE and PBEsol+SOC the conductance changes by over half within 0.1 eV of the chemical potential, so a small error in the levels would move it much.", "r²SCAN": 2.28, "PBEsol": 2.5, "RPBE": 2.02}, {"member": "1.18 nm, of Nb12Si24", "note": "An atom moved by 0.7 Å from the ideal cut, so this has partly rebuilt itself, and may no longer have the named faces or the crystal's packing. It has moments in r²SCAN, unlike the bulk in these runs. r²SCAN tends to overestimate a metal's moments, so they may be too large or spurious. The methods differ by over half on the largest moment, which is part of their spread. Its moments gain only 24 meV, on few k-points, and weren't checked on denser ones, which removed some such gains in other wires. PBEsol's state has some spin, which PBEsol+SOC leaves out, so their difference needn't have the size, or even the sign, of spin–orbit coupling's own effect.", "r²SCAN": 2.31, "PBEsol": 2.53, "RPBE": 2.04}], "agreement": {"margin": 0.03, "all methods": {"on_each_member's_sign": {"agree": 5, "disagree": 0}, "on_each_pair's_order": {"agree": 9, "disagree": 0, "too_close_to_tell": 1}}, "PBEsol against r²SCAN": {"on_each_member's_sign": {"agree": 5, "disagree": 0}, "on_each_pair's_order": {"agree": 9, "disagree": 0, "too_close_to_tell": 1}, "mean_difference": 0.234, "mean_absolute_difference_as_percent_of_the_mean_size": 11.1, "mean_absolute_difference_in_changes_between_members_as_percent_of_their_mean_size": 7.6}, "RPBE against r²SCAN": {"on_each_member's_sign": {"agree": 5, "disagree": 0}, "on_each_pair's_order": {"agree": 9, "disagree": 0, "too_close_to_tell": 1}, "mean_difference": -0.252, "mean_absolute_difference_as_percent_of_the_mean_size": 12.0, "mean_absolute_difference_in_changes_between_members_as_percent_of_their_mean_size": 8.4}}}]}